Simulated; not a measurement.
{"subject": "Diffusion of H along the Σ5 (210)[001] symmetric tilt boundary of W (bcc)", "series": ["Solutes and the host's own atoms diffusing along the Σ5 (210)[001] symmetric tilt boundary of W (bcc), in which the moving element changes", "Diffusion of H along grain boundaries of W (bcc), in which the boundary changes", "Diffusion of H along the Σ5 (210)[001] symmetric tilt boundary of metals, in which the host changes"], "method": "Plane-wave PAW r²SCAN in our DFT code, at a cutoff of 510 eV, with no spin–orbit coupling, zero-point energy, tunnelling or entropy. The periodic cell has 146 sites and one defect, 7.1 Å from its images. Its size is fixed, as are the atoms at its second boundary, 13.2 Å away. The perfect crystal's cell has 128 sites, and meshes that are about as dense. A learned potential proposed the defect's forms and the hops between them, some of several atoms at once, within about 4.5 Å of the boundary. An optimiser of ours then relaxed on r²SCAN's forces the forms that might be lowest, and the forms and saddles of the lowest routes, aiming at 0.03 eV/Å, on 4 k-points and with a Gaussian smearing of 0.25 eV. Those runs had no spin. Hops in which atoms pass from site to site in a ring round the cell were left out. Each relaxed hop was traced from end to end, in steps that move no atom by more than about 0.7 Å, so a short one may have no points but its ends and its top. No frequencies were calculated. Each energy is a single point on 24 k-points, with a search for lower electronic states, extrapolated from a smearing of 0.15 eV. There the program solves a few k-points and interpolates to the rest, and the search's trials take a coarser mesh. The other methods are such single points on r²SCAN's deciding structures, on 24 k-points, scaled to their own volume of W: PBEsol (480 eV, lengths × 0.9952) and RPBE (480 eV, lengths × 1.0091). Lengths, charges and moments are r²SCAN's. A route is a chain of hops that carries H on without end, at least partly along the named direction, and its migration barrier is its highest point over that defect's lowest form. Each activation energy counts from the lowest state in its own cell, so where the boundary binds the mover it can have a higher one than the crystal and still carry more. An activation energy adds the cost of forming that defect from the lowest state of H in the same cell, with the host's atoms taken from or given to the perfect crystal. H was made to travel only as an interstitial.", "known_errors": "In random cases without a gap, a second search, twice as hard and on another potential, changed the easiest direction's value by 0.03 eV on average (2% of the mean value), and by over 0.1 eV in 4 of 32, and the other direction's by 0.02 eV on average (1% of the mean value), and by over 0.1 eV in 3 of 32. In tests, mostly of metals' grain boundaries, a new search in a cell of about twice the area changed the easiest direction's value by 0.15 eV on average (8% of the mean value), and by over 0.1 eV in 7 of 12, and the other direction's by 0.13 eV on average (6% of the mean value), and by over 0.1 eV in 3 of 11. One ordered boundary or interface at 0 K isn't a real one, which is more disordered and has many routes.", "lab_check": "This sort missed its lab check, of activation energies in metals. Differences between guests in one metal were off by 0.41 eV, or 148% of their measured size. Differences between metals' self-diffusion were off by 0.50 eV, or 54% of their measured size. Most guests' measurements are of the triple product, which includes segregation, and were compared with the route's top over the guest in the perfect crystal. The median of three of our higher-energy boundaries stood for a polycrystal. Each was taken in its easiest direction, though a real polycrystal needs the harder ones too.", "clean_boundary": {"method": "r²SCAN", "crystal": "bcc", "sigma": 5, "disorientation_deg": 36.87, "energy_J_m2": 2.856, "excess_volume_A": 0.3, "work_of_separation_J_m2": 5.21, "roomiest_hole_radius_A": 2.09, "roomiest_hole_radius_in_the_bulk_A": 1.77, "repeat_in_coincidence_cells": 4, "found_by": "A search of 7,752 trials on interatomic potentials, ranked by the learned PET-MAD, varied the grains' slide, the boundary's number of atoms and its repeat, at the crystal's composition. r²SCAN relaxed the lowest candidates, and this is the lowest of those that ended soundly, or the simplest that ties with it. Another form lies within 3% of its energy."}, "in_the_perfect_crystal": [{"defect": "H on a site", "searched": {"PET-MAD": {"starts": 7, "forms": 2}, "r²SCAN": {"forms": 2}}, "forms": [{"form": "A", "H": {"neighbours_A": {"W": [1.87, 2.23, 2.26, 2.26, 2.28]}, "next_atom_beyond_those_A": 3.38, "Voronoi_volume_A3": 13.8, "from_the_nearest_W_site_A": 1.29, "Bader_charge_e": -0.4}, "over_the_lowest_form_eV": {"r²SCAN": 0.0}}], "lowest_form_over_the_lowest_state_of_H_here_eV": {"r²SCAN": 2.3, "PBEsol": 2.12, "RPBE": 2.0}}, {"defect": "H as an interstitial", "searched": {"PET-MAD": {"starts": 18, "forms": 1, "paths": 11}, "r²SCAN": {"forms": 1, "paths": 1}}, "forms": [{"form": "A", "H": {"neighbours_A": {"W": [1.83, 1.83, 1.84, 1.84]}, "next_atom_beyond_those_A": 2.86, "Voronoi_volume_A3": 8.8, "Bader_charge_e": -0.59}, "over_the_lowest_form_eV": {"r²SCAN": 0.0}}], "lowest_form_over_the_lowest_state_of_H_here_eV": {"r²SCAN": 0.0, "PBEsol": 0.0, "RPBE": 0.0}, "main_hops": [{"hop": 1, "between_forms": ["A", "A"], "atoms_that_move_A": [["H", 1.11]], "H_at_the_top": {"neighbours_A": {"W": [1.77, 1.77, 1.79]}, "next_atom_beyond_those_A": 2.31, "Voronoi_volume_A3": 8.9, "Bader_charge_e": -0.57}, "top_over_its_two_ends_eV": {"r²SCAN": [0.22, 0.22]}, "top_over_the_lowest_form_eV": {"r²SCAN": 0.22}}], "lowest_route_in_any_direction": {"hops_in_a_repeat": 4, "repeat_A": 3.17, "highest_hop": 1, "migration_barrier_eV": {"r²SCAN": 0.22, "PBEsol": 0.21, "RPBE": 0.2}}}], "at_the_boundary": [{"defect": "H on a site", "searched": {"PET-MAD": {"starts": 41, "forms": 29}, "r²SCAN": {"forms": 5}}, "forms": [{"form": "A", "H": {"height_A": 0.96, "neighbours_A": {"W": [1.96, 2.08, 2.11, 2.12, 2.18]}, "next_atom_beyond_those_A": 3.22, "Voronoi_volume_A3": 11.4, "from_the_nearest_W_site_A": 0.8, "Bader_charge_e": -0.47}, "host_atoms_well_off_their_sites": 1, "over_the_lowest_form_eV": {"r²SCAN": 0.0}}, {"form": "B", "H": {"height_A": 0.52, "neighbours_A": {"W": [1.92, 1.98, 2.04, 2.05]}, "next_atom_beyond_those_A": 3.05, "Voronoi_volume_A3": 12.1, "from_the_nearest_W_site_A": 0.92, "Bader_charge_e": -0.5}, "over_the_lowest_form_eV": {"r²SCAN": 0.03}}, {"form": "C", "H": {"height_A": 0.53, "neighbours_A": {"W": [2.09, 2.09, 2.14, 2.16, 2.23, 2.26]}, "next_atom_beyond_those_A": 3.36, "Voronoi_volume_A3": 10.5, "from_the_nearest_W_site_A": 1.66, "Bader_charge_e": -0.48}, "host_atoms_well_off_their_sites": 2, "over_the_lowest_form_eV": {"r²SCAN": 0.06}}], "lowest_form_over_the_lowest_state_of_H_here_eV": {"r²SCAN": 0.5, "PBEsol": 0.42, "RPBE": 0.35}}, {"defect": "H as an interstitial", "searched": {"PET-MAD": {"starts": 224, "forms": 158, "paths": 705}, "r²SCAN": {"forms": 20, "paths": 13, "further_tops_looked_at": 44}}, "forms": [{"form": "A", "H": {"height_A": 0.24, "neighbours_A": {"W": [1.96, 1.99, 2.01, 2.08]}, "next_atom_beyond_those_A": 2.66, "Voronoi_volume_A3": 11.4, "Bader_charge_e": -0.53}, "over_the_lowest_form_eV": {"r²SCAN": 0.0}}, {"form": "B", "H": {"height_A": 0.5, "neighbours_A": {"W": [1.95, 1.99, 2.0, 2.01]}, "next_atom_beyond_those_A": 2.94, "Voronoi_volume_A3": 11.2, "Bader_charge_e": -0.54}, "over_the_lowest_form_eV": {"r²SCAN": 0.02}}, {"form": "C", "H": {"height_A": 0.4, "neighbours_A": {"W": [1.98, 2.05, 2.14, 2.17, 2.19, 2.48]}, "next_atom_beyond_those_A": 3.1, "Voronoi_volume_A3": 10.5, "Bader_charge_e": -0.5}, "over_the_lowest_form_eV": {"r²SCAN": 0.02}}, {"form": "D", "H": {"height_A": 0.27, "neighbours_A": {"W": [1.95, 1.96, 1.97, 2.21]}, "next_atom_beyond_those_A": 2.65, "Voronoi_volume_A3": 11.3, "Bader_charge_e": -0.52}, "over_the_lowest_form_eV": {"r²SCAN": 0.03}}, {"form": "E", "H": {"height_A": 0.45, "neighbours_A": {"W": [1.96, 1.99, 2.0, 2.04]}, "next_atom_beyond_those_A": 2.89, "Voronoi_volume_A3": 11.2, "Bader_charge_e": -0.53}, "over_the_lowest_form_eV": {"r²SCAN": 0.05}}, {"form": "F", "H": {"height_A": 0.35, "neighbours_A": {"W": [1.94, 1.98, 2.0, 2.17]}, "next_atom_beyond_those_A": 2.61, "Voronoi_volume_A3": 10.9, "Bader_charge_e": -0.5}, "over_the_lowest_form_eV": {"r²SCAN": 0.09}}, {"form": "G", "H": {"height_A": 1.09, "neighbours_A": {"W": [1.91, 1.99, 2.01, 2.07, 2.11]}, "next_atom_beyond_those_A": 3.1, "Voronoi_volume_A3": 10.4, "Bader_charge_e": -0.53}, "over_the_lowest_form_eV": {"r²SCAN": 0.15}}, {"form": "H", "H": {"height_A": 1.5, "neighbours_A": {"W": [1.93, 1.95, 1.97, 2.18]}, "next_atom_beyond_those_A": 2.51, "Voronoi_volume_A3": 9.8, "Bader_charge_e": -0.43}, "over_the_lowest_form_eV": {"r²SCAN": 0.21}}, {"form": "I", "H": {"height_A": 0.55, "neighbours_A": {"W": [1.9, 1.95, 1.99, 2.03]}, "next_atom_beyond_those_A": 2.31, "Voronoi_volume_A3": 9.5, "Bader_charge_e": -0.47}, "over_the_lowest_form_eV": {"r²SCAN": 0.29}}, {"form": "J", "H": {"height_A": 0.59, "neighbours_A": {"W": [1.87, 1.89, 1.9, 1.9]}, "next_atom_beyond_those_A": 2.9, "Voronoi_volume_A3": 10.2, "Bader_charge_e": -0.58}, "over_the_lowest_form_eV": {"r²SCAN": 0.36}}], "lowest_form_over_the_lowest_state_of_H_here_eV": {"r²SCAN": 0.0, "PBEsol": 0.0, "RPBE": 0.0}, "main_hops": [{"hop": 1, "between_forms": ["C", "A"], "atoms_that_move_A": [["H", 1.66]], "H_at_the_top": {"height_A": 0.12, "neighbours_A": {"W": [1.88, 1.88, 1.88]}, "next_atom_beyond_those_A": 2.65, "Voronoi_volume_A3": 11.4, "Bader_charge_e": -0.51}, "top_over_its_two_ends_eV": {"r²SCAN": [0.15, 0.18]}, "top_over_the_lowest_form_eV": {"r²SCAN": 0.18}}, {"hop": 2, "between_forms": ["F", "F"], "atoms_that_move_A": [["H", 1.58]], "H_at_the_top": {"height_A": 0.0, "neighbours_A": {"W": [1.84, 1.84, 1.85]}, "next_atom_beyond_those_A": 2.94, "Voronoi_volume_A3": 11.5, "Bader_charge_e": -0.51}, "top_over_its_two_ends_eV": {"r²SCAN": [0.09, 0.09]}, "top_over_the_lowest_form_eV": {"r²SCAN": 0.18}}, {"hop": 3, "between_forms": ["D", "D"], "atoms_that_move_A": [["H", 1.88]], "H_at_the_top": {"height_A": 0.12, "neighbours_A": {"W": [1.95, 1.96, 2.01, 2.14]}, "next_atom_beyond_those_A": 2.63, "Voronoi_volume_A3": 10.8, "Bader_charge_e": -0.47}, "top_over_its_two_ends_eV": {"r²SCAN": [0.17, 0.17]}, "top_over_the_lowest_form_eV": {"r²SCAN": 0.2}}, {"hop": 4, "between_forms": ["A", "F"], "atoms_that_move_A": [["H", 1.82]], "H_at_the_top": {"height_A": 0.04, "neighbours_A": {"W": [1.89, 1.9, 1.94]}, "next_atom_beyond_those_A": 2.39, "Voronoi_volume_A3": 11.1, "Bader_charge_e": -0.49}, "top_over_its_two_ends_eV": {"r²SCAN": [0.21, 0.12]}, "top_over_the_lowest_form_eV": {"r²SCAN": 0.21}}, {"hop": 5, "between_forms": ["C", "G"], "atoms_that_move_A": [["H", 1.84]], "H_at_the_top": {"height_A": 0.41, "neighbours_A": {"W": [1.82, 1.85, 1.89]}, "next_atom_beyond_those_A": 2.37, "Voronoi_volume_A3": 11.1, "Bader_charge_e": -0.52}, "top_over_its_two_ends_eV": {"r²SCAN": [0.38, 0.26]}, "top_over_the_lowest_form_eV": {"r²SCAN": 0.41}}, {"hop": 6, "between_forms": ["G", "H"], "atoms_that_move_A": [["H", 1.58]], "H_at_the_top": {"height_A": 1.32, "neighbours_A": {"W": [1.99, 2.0, 2.06, 2.1]}, "next_atom_beyond_those_A": 2.43, "Voronoi_volume_A3": 10.0, "Bader_charge_e": -0.37}, "top_over_its_two_ends_eV": {"r²SCAN": [0.29, 0.23]}, "top_over_the_lowest_form_eV": {"r²SCAN": 0.44}}, {"hop": 7, "between_forms": ["J", "B"], "atoms_that_move_A": [["H", 1.54]], "H_at_the_top": {"height_A": 0.31, "neighbours_A": {"W": [1.84, 1.85, 1.9]}, "next_atom_beyond_those_A": 2.3, "Voronoi_volume_A3": 10.6, "Bader_charge_e": -0.55}, "top_over_its_two_ends_eV": {"r²SCAN": [0.09, 0.43]}, "top_over_the_lowest_form_eV": {"r²SCAN": 0.45}}, {"hop": 8, "between_forms": ["I", "J"], "atoms_that_move_A": [["H", 1.8]], "H_at_the_top": {"height_A": 0.73, "neighbours_A": {"W": [1.76, 1.76, 1.81]}, "next_atom_beyond_those_A": 2.44, "Voronoi_volume_A3": 9.9, "Bader_charge_e": -0.53}, "top_over_its_two_ends_eV": {"r²SCAN": [0.49, 0.42]}, "top_over_the_lowest_form_eV": {"r²SCAN": 0.78}}], "lowest_route_along_[001]": {"hops_in_a_repeat": 8, "repeat_A": {"[001]": 12.68, "[1-20]": 0.0}, "highest_hop": 4, "migration_barrier_eV": {"r²SCAN": 0.21, "PBEsol": 0.21, "RPBE": 0.19}}, "lowest_route_along_[1-20]": {"hops_in_a_repeat": 7, "repeat_A": {"[001]": 0.0, "[1-20]": 7.09}, "highest_hop": 8, "migration_barrier_eV": {"r²SCAN": 0.78, "PBEsol": 0.8, "RPBE": 0.72}}}], "result": {"in the perfect crystal": {"carried_in_r²SCAN_by": "H as an interstitial", "activation_energy_eV": {"r²SCAN": 0.22, "PBEsol": 0.21, "RPBE": 0.2}}, "along [001]": {"carried_in_r²SCAN_by": "H as an interstitial", "activation_energy_eV": {"r²SCAN": 0.21, "PBEsol": 0.21, "RPBE": 0.19}}, "along [1-20]": {"carried_in_r²SCAN_by": "H as an interstitial", "activation_energy_eV": {"r²SCAN": 0.78, "PBEsol": 0.8, "RPBE": 0.72}}, "segregation_energy_eV_negative_if_bound": {"r²SCAN": -1.02, "PBEsol": -1.05, "RPBE": -0.97}, "easiest_top_over_the_lowest_state_in_the_perfect_crystal_eV": {"r²SCAN": -0.81, "PBEsol": -0.84, "RPBE": -0.78}, "easiest_direction_less_the_perfect_crystal_eV": {"r²SCAN": 0.0, "PBEsol": 0.01, "RPBE": -0.01}, "agreement": "In r²SCAN, PBEsol and RPBE the difference is within 0.05 eV of zero.", "with_the_segregation_energy_counted": {"about": "That difference plus the segregation energy is the change in the activation energy of the flux of H, while it's dilute and in equilibrium with the perfect crystal. A strongly bound one soon fills its sites, and then gains less.", "easiest_direction_less_the_perfect_crystal_eV": {"r²SCAN": -1.03, "PBEsol": -1.04, "RPBE": -0.98}, "agreement": "The methods agree on the sign. In r²SCAN, PBEsol and RPBE that flux has a lower activation energy along the boundary. They span 0.06 eV, or 6% of the largest."}, "second_code": "On the same structures and the relaxations' k-points, r²SCAN gives the easiest route a migration barrier of 0.21 eV in our DFT code and 0.21 eV in VASP, 1% apart.", "log10_rates": {"about": "The common logarithm of (kT/h) exp(−E/kT), per second, with that activation energy as E. The prefactor is assumed, and entropies and correlation are left out, so it may be off by a few powers of ten.", "at_100_C": {"easiest direction": {"r²SCAN": 10.1, "PBEsol": 10.1, "RPBE": 10.3, "spread": 0.2}, "perfect crystal": {"r²SCAN": 9.9, "PBEsol": 10.1, "RPBE": 10.2, "spread": 0.3}}, "at_400_C": {"easiest direction": {"r²SCAN": 11.6, "PBEsol": 11.6, "RPBE": 11.7, "spread": 0.1}, "perfect crystal": {"r²SCAN": 11.5, "PBEsol": 11.6, "RPBE": 11.6, "spread": 0.1}}}}, "structures": {"of": "H as an interstitial, at the boundary, relaxed in r²SCAN", "cell_A": [[12.676, 0.0, 0.0], [0.0, 7.0861, 0.0], [0.0, 0.0, 26.4684]], "boundary_at_z_A": 13.23, "symbols": "W W W W W W W W W W W W W W W W W W W W W W W W W W W W W W W W W W W W W W W W W W W W W W W W W W W W W W W W W W W W W W W W W W W W W W W W W W W W W W W W W W W W W W W W W W W W W W W W W W W W W W W W W W W W W W W W W W W W W W W W W W W W W W W W W W W W W W W W W W W W W W W W W W H", "lowest_form_A": [[3.17, 1.64, 0.0], [10.77, 1.75, 0.14], [0.67, 1.76, 0.32], [5.54, 4.14, 1.03], [8.75, 4.18, 1.05], [2.37, 4.17, 1.06], [11.91, 4.21, 1.06], [7.13, 6.47, 1.43], [4.02, 6.43, 1.46], [10.3, 6.39, 1.52], [0.83, 6.36, 1.56], [5.5, 6.36, 24.9], [8.72, 6.39, 24.95], [2.32, 6.43, 25.01], [11.88, 6.47, 25.04], [7.11, 4.21, 25.4], [3.97, 4.17, 25.41], [10.26, 4.18, 25.42], [0.79, 4.14, 25.44], [5.67, 1.76, 26.15], [8.24, 1.75, 26.32], [5.56, 1.45, 2.3], [8.79, 1.42, 2.39], [2.38, 1.4, 2.48], [11.9, 1.38, 2.52], [7.16, 3.55, 3.09], [3.97, 3.55, 3.1], [10.34, 3.55, 3.12], [0.8, 3.53, 3.14], [5.57, 5.71, 3.7], [8.74, 5.7, 3.74], [2.4, 5.68, 3.77], [11.91, 5.68, 3.78], [7.15, 0.71, 4.46], [3.99, 0.7, 4.48], [10.32, 0.7, 4.51], [0.81, 0.7, 4.53], [5.57, 2.85, 5.18], [8.74, 2.84, 5.2], [2.4, 2.84, 5.24], [11.91, 2.84, 5.26], [7.15, 4.98, 5.87], [3.98, 4.97, 5.88], [10.32, 4.98, 5.9], [0.81, 4.97, 5.92], [5.57, 0.01, 6.58], [8.74, 0.01, 6.6], [2.4, 7.09, 6.63], [11.91, 7.09, 6.65], [7.15, 2.13, 7.31], [3.98, 2.13, 7.33], [10.32, 2.13, 7.35], [0.81, 2.12, 7.36], [5.57, 4.26, 7.97], [8.74, 4.26, 7.99], [2.4, 4.26, 8.02], [11.91, 4.25, 8.05], [7.15, 6.4, 8.69], [3.98, 6.4, 8.72], [10.33, 6.39, 8.75], [0.81, 6.39, 8.78], [5.56, 1.42, 9.44], [8.74, 1.42, 9.46], [2.4, 1.4, 9.49], [11.9, 1.39, 9.53], [7.14, 3.57, 10.09], [4.0, 3.55, 10.11], [10.3, 3.55, 10.13], [0.82, 3.54, 10.14], [5.56, 5.72, 10.71], [8.72, 5.7, 10.74], [2.45, 5.68, 10.84], [11.9, 5.65, 10.94], [7.15, 0.77, 11.61], [3.95, 0.7, 11.71], [10.34, 0.66, 11.77], [0.79, 0.62, 11.81], [5.57, 2.9, 12.17], [8.7, 2.93, 12.18], [2.41, 2.91, 12.18], [11.88, 2.95, 12.2], [7.01, 5.34, 12.89], [4.42, 5.33, 13.09], [9.52, 5.4, 13.23], [1.91, 5.34, 13.38], [12.01, 5.33, 13.55], [7.13, 2.98, 14.28], [3.92, 2.9, 14.29], [10.31, 2.9, 14.29], [0.77, 2.87, 14.3], [5.52, 0.6, 14.67], [8.68, 0.64, 14.71], [2.38, 0.69, 14.76], [11.85, 0.72, 14.8], [7.12, 5.6, 15.56], [3.89, 5.66, 15.63], [10.3, 5.68, 15.72], [0.77, 5.7, 15.76], [5.51, 3.52, 16.34], [8.71, 3.53, 16.35], [2.34, 3.53, 16.36], [11.87, 3.55, 16.37], [7.1, 1.37, 16.94], [3.94, 1.38, 16.98], [10.28, 1.4, 17.01], [0.77, 1.4, 17.02], [5.52, 6.37, 17.7], [8.69, 6.38, 17.72], [2.36, 6.38, 17.75], [11.86, 6.38, 17.77], [7.11, 4.24, 18.42], [3.94, 4.24, 18.45], [10.28, 4.24, 18.48], [0.77, 4.24, 18.5], [5.52, 2.11, 19.11], [8.69, 2.11, 19.12], [2.35, 2.11, 19.14], [11.86, 2.11, 19.16], [7.11, 7.08, 19.81], [3.94, 7.08, 19.84], [10.28, -0.0, 19.87], [0.77, 0.0, 19.89], [5.52, 4.96, 20.55], [8.69, 4.96, 20.57], [2.35, 4.96, 20.59], [11.86, 4.97, 20.6], [7.11, 2.83, 21.21], [3.94, 2.83, 21.23], [10.27, 2.83, 21.26], [0.77, 2.84, 21.29], [5.52, 0.69, 21.94], [8.7, 0.7, 21.96], [2.34, 0.7, 21.99], [11.86, 0.7, 22.01], [7.11, 5.67, 22.68], [3.94, 5.68, 22.7], [10.28, 5.69, 22.73], [0.77, 5.7, 22.76], [5.54, 3.53, 23.33], [8.67, 3.54, 23.35], [2.37, 3.54, 23.37], [11.85, 3.55, 23.38], [7.11, 1.38, 23.95], [3.95, 1.4, 23.98], [10.22, 1.41, 24.07], [0.77, 1.44, 24.17], [7.08, 0.16, 13.48]], "top_of_the_easiest_route_A": [[3.17, 1.64, 0.0], [10.77, 1.75, 0.14], [0.67, 1.76, 0.32], [5.54, 4.14, 1.03], [8.75, 4.18, 1.05], [2.37, 4.17, 1.06], [11.91, 4.21, 1.06], [7.13, 6.47, 1.43], [4.02, 6.43, 1.46], [10.3, 6.39, 1.52], [0.83, 6.36, 1.56], [5.5, 6.36, 24.9], [8.72, 6.39, 24.95], [2.32, 6.43, 25.01], [11.88, 6.47, 25.04], [7.11, 4.21, 25.4], [3.97, 4.17, 25.41], [10.26, 4.18, 25.42], [0.79, 4.14, 25.44], [5.67, 1.76, 26.15], [8.24, 1.75, 26.32], [5.56, 1.44, 2.3], [8.79, 1.42, 2.39], [2.38, 1.4, 2.48], [11.91, 1.38, 2.52], [7.16, 3.55, 3.09], [3.97, 3.55, 3.1], [10.34, 3.55, 3.12], [0.8, 3.53, 3.14], [5.57, 5.7, 3.7], [8.74, 5.7, 3.74], [2.4, 5.68, 3.77], [11.91, 5.68, 3.78], [7.15, 0.71, 4.45], [3.99, 0.7, 4.48], [10.32, 0.7, 4.51], [0.81, 0.7, 4.53], [5.57, 2.84, 5.18], [8.74, 2.84, 5.2], [2.4, 2.84, 5.24], [11.91, 2.84, 5.26], [7.15, 4.97, 5.86], [3.98, 4.97, 5.88], [10.32, 4.97, 5.9], [0.82, 4.97, 5.92], [5.57, 0.01, 6.57], [8.74, 0.01, 6.6], [2.4, 7.09, 6.63], [11.91, 7.08, 6.65], [7.15, 2.12, 7.31], [3.98, 2.12, 7.33], [10.32, 2.12, 7.34], [0.81, 2.12, 7.36], [5.57, 4.25, 7.97], [8.74, 4.26, 7.99], [2.4, 4.25, 8.02], [11.91, 4.25, 8.05], [7.15, 6.4, 8.69], [3.98, 6.39, 8.72], [10.33, 6.39, 8.74], [0.81, 6.38, 8.77], [5.56, 1.42, 9.44], [8.73, 1.41, 9.45], [2.4, 1.4, 9.49], [11.9, 1.38, 9.53], [7.14, 3.57, 10.09], [4.0, 3.55, 10.11], [10.3, 3.54, 10.12], [0.82, 3.54, 10.14], [5.56, 5.72, 10.71], [8.73, 5.69, 10.73], [2.45, 5.67, 10.84], [11.9, 5.64, 10.93], [7.16, 0.76, 11.61], [3.95, 0.69, 11.72], [10.36, 0.66, 11.75], [0.8, 0.61, 11.81], [5.57, 2.89, 12.17], [8.7, 2.91, 12.17], [2.41, 2.92, 12.18], [11.88, 2.95, 12.2], [7.01, 5.3, 12.88], [4.44, 5.34, 13.1], [9.52, 5.39, 13.23], [1.92, 5.35, 13.38], [12.02, 5.34, 13.55], [7.13, 2.94, 14.28], [3.92, 2.91, 14.29], [10.31, 2.91, 14.29], [0.77, 2.88, 14.3], [5.52, 0.61, 14.7], [8.67, 0.67, 14.74], [2.37, 0.69, 14.75], [11.86, 0.72, 14.81], [7.1, 5.61, 15.56], [3.89, 5.67, 15.64], [10.29, 5.69, 15.72], [0.77, 5.7, 15.76], [5.51, 3.53, 16.34], [8.71, 3.54, 16.35], [2.34, 3.54, 16.36], [11.87, 3.56, 16.37], [7.1, 1.38, 16.95], [3.94, 1.39, 16.98], [10.28, 1.4, 17.01], [0.77, 1.41, 17.03], [5.52, 6.38, 17.7], [8.68, 6.38, 17.72], [2.36, 6.39, 17.75], [11.86, 6.39, 17.77], [7.11, 4.24, 18.43], [3.93, 4.24, 18.45], [10.28, 4.25, 18.48], [0.77, 4.25, 18.5], [5.52, 2.11, 19.11], [8.69, 2.12, 19.12], [2.35, 2.12, 19.14], [11.86, 2.12, 19.16], [7.11, 7.08, 19.82], [3.94, 7.08, 19.84], [10.28, 0.0, 19.87], [0.77, 0.0, 19.89], [5.52, 4.96, 20.56], [8.69, 4.97, 20.57], [2.35, 4.97, 20.59], [11.86, 4.97, 20.6], [7.11, 2.84, 21.21], [3.94, 2.84, 21.23], [10.27, 2.84, 21.26], [0.77, 2.84, 21.29], [5.52, 0.69, 21.94], [8.7, 0.7, 21.96], [2.34, 0.7, 21.99], [11.86, 0.7, 22.01], [7.11, 5.68, 22.68], [3.94, 5.68, 22.7], [10.28, 5.69, 22.73], [0.77, 5.7, 22.76], [5.54, 3.53, 23.33], [8.67, 3.54, 23.35], [2.37, 3.55, 23.37], [11.85, 3.55, 23.38], [7.11, 1.38, 23.95], [3.95, 1.4, 23.98], [10.22, 1.41, 24.07], [0.77, 1.44, 24.17], [7.77, -0.07, 13.19]]}, "run_times": ["search for forms and paths on the learned potential PET-MAD, 14 runs (128 to 147 atoms): 2 to 401 s each on 8 vCPUs (AMD EPYC, Intel Xeon).", "search for forms and paths on the learned potential PET-MAD (147 atoms): 6,074 s on 16 vCPUs (AMD EPYC).", "force constants on the learned potential PET-MAD, from which DFT's optimiser starts, 15 runs (146 to 147 atoms): 37 to 244 s each on 8 vCPUs (AMD EPYC, Intel Xeon).", "r²SCAN relaxations of forms, paths and saddles in our DFT code, 18 runs (146 to 147 atoms): 26 to 239 s each on one H100.", "r²SCAN single point, with a search for lower electronic states, in our DFT code, 25 runs (128 to 147 atoms): 36 to 71 s each on one H100.", "PBEsol stresses of the perfect crystal, for its lattice, in our DFT code (1 atoms): 4 s on 16 vCPUs (AMD EPYC).", "PBEsol single point, with a search for lower electronic states, in our DFT code, 8 runs (146 to 147 atoms): 25 to 31 s each on one H100.", "RPBE stresses of the perfect crystal, for its lattice, in our DFT code (1 atoms): 5 s on 16 vCPUs (AMD EPYC).", "RPBE single point, with a search for lower electronic states, in our DFT code, 8 runs (146 to 147 atoms): 22 to 33 s each on one H100.", "r²SCAN relaxations of forms, paths and saddles in our DFT code, 3 runs (128 to 129 atoms): 517 to 1,057 s each on 8 vCPUs (AMD EPYC 9755).", "PBEsol single point, with a search for lower electronic states, in our DFT code, 4 runs (128 to 129 atoms): 151 to 413 s each on 16 vCPUs (Intel Xeon).", "RPBE single point, with a search for lower electronic states, in our DFT code, 4 runs (128 to 129 atoms): 161 to 369 s each on 16 vCPUs (AMD EPYC, Intel Xeon).", "r²SCAN single point, with a search for lower electronic states, in our DFT code (128 atoms): 710 s on 16 vCPUs (Intel Xeon)."]}